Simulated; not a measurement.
{"formula": "Mg2NH", "space_group": "I4_1/amd", "property": "effective masses", "method": {"name": "r²SCAN without spin–orbit coupling or phonons, as the bare bands' conductivity masses, averaged over each edge's carriers at 300 K", "program": "The DFT code and BoltzTraP2 26.3.1", "known_error": "In our tests against HSE06 with spin–orbit coupling, r²SCAN's mean masses were 8% off for the electrons of 12 semiconductors and 13% off for the holes of nine, which were mostly too light."}, "notes": ["A carrier's mass is the harmonic mean over directions.", "The distance to the next band is the least at one k-point, among the states within 0.1 eV of the edge.", "Coordinates of k are in the reciprocal axes of the conventional cell.", "The remaining notes are on the crystal's structure and ground state.", "The gap in r²SCAN is typically 20 to 30% too narrow, by our tests."], "caution": "Some of these results are doubtful; see the notes after them.", "structure": {"origin_choice": 2, "cell": {"a": 4.16, "c": 9.886}, "sites": [["Mg", "8e", 0, 0.25, 0.0908], ["N", "4a", 0, 0.75, 0.125], ["H", "4b", 0, 0.25, 0.375]], "relaxed_in": "r²SCAN", "starting_structure": "a guess, made by putting other elements into another crystal's structure, and relaxing or resizing it with learned potentials"}, "values": {"electron_mass_mₑ": 0.35, "electron_masses_by_direction_mₑ": {"in the ab plane": 0.37, "along c": 0.32}, "electron_density_of_states_mass_mₑ": 0.87, "effective_density_of_conduction_states_at_300_K_per_cm3": 2.1e+19, "conduction_bottom_at": "near k = (0.52, 0, 0.01)", "distance_to_the_next_conduction_band_eV": 1.94, "hole_mass_mₑ": 2.2, "hole_masses_by_direction_mₑ": {"in the ab plane": 2.9, "along c": 1.4}, "hole_density_of_states_mass_mₑ": 8.3, "effective_density_of_valence_states_at_300_K_per_cm3": 6e+20, "valence_top_at": "near k = (0.2, 0.2, 0)", "distance_to_the_next_valence_band_eV": 0.08}, "ground_state": {"method": "r²SCAN", "program": "dft", "energy_above_hull_meV_per_atom": 0, "magnetic_order": "none"}, "notes_on_the_results": {"notes": ["HSE06 puts the valence top near k = (0.52, 0, 0.01), so the holes' masses may differ from these.", "The remaining notes are on the crystal's structure and ground state.", "Learned potentials relaxed some other structures of this formula and put them higher, and DFT didn't calculate them, so one may still be lower."]}, "run_times": {"this_property": ["r²SCAN single point with band energies, 7 runs (8 atoms, 128 k-points): from 3 s (bands at 2 k-points) to 14 s (bands at 279 k-points) on 4 vCPUs, summing to 58 s.", "BoltzTraP2, band interpolation and Boltzmann transport (8 atoms, 3 bands, 807 irreducible k-points): 58 s on 4 vCPUs (AMD EPYC).", "Together these used 7.7 vCPU-minutes."]}}